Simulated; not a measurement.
{"series": "Adsorption of HF on metals with adsorbed O, beyond DFT", "what_changes": "the metal, with its usual cover of O", "about": "These values are gathered from the members' own records, and the series may have further members that aren't given here. A pair of members is compared in the methods that have both. The methods disagree on it if two put it in opposite orders, each by more than any stated margin, and it's otherwise too close to tell if one is within that margin. Signs are counted likewise. A percentage is null where the mean size is within the margin. Agreement between methods doesn't show that they're right.", "quantities": [{"quantity": "adsorption energy, in eV", "methods_and_checks": ["Plane-wave PAW DFT, with one adsorbate in a periodic slab's cell. A learned potential proposed the poses, r²SCAN+rVV10 relaxed the best, and the other functionals took its lowest structure, which they relaxed again on metals and left as it was elsewhere, so another form may be lower in them. Each value is for the lowest structure found in which the adsorbate stays whole, counted from the clean slab and the free adsorbate, and is negative for binding. A member that reacted in every start, or in effect in its lowest structure, is missing. Reactions weren't searched for and no barrier was calculated, so a member with no remark on a lower product may be only metastable too. Members can also differ in their cell, as each one's coverage shows, and unlike surfaces in their slab's thickness and in how fully they're ended. The methods beyond DFT are single points on r²SCAN+rVV10's structures. The RPA takes the whole slab and PBEsol's orbitals, and rSE adds renormalised single excitations. A CCSD(T)-corrected value is RPA+rSE's on the slab, or failing that r²SCAN+rVV10's, plus CCSD(T)'s difference from it on a capped cluster."], "members": [{"member": "Mo(110), with half a layer of O in threefold hollows (2×1)", "note": "0.9 per nm²; F bonded to the surface's Mo at 2.39 Å, hydrogen-bonded; the search also met a lower product of a reaction, at -1.61 eV in r²SCAN+rVV10; in r²SCAN+rVV10 its class is unchecked against measurements; in RPA its class is unchecked against measurements", "RPA": -0.24, "r²SCAN+rVV10": -0.51, "rev-vdW-DF2": -0.4, "vdW-DF2": -0.36, "RPBE": -0.16}, {"member": "Ru(0001), with a quarter layer of O in hcp hollows (2×2)", "note": "1.0 per nm²; F bonded to the surface's Ru at 2.40 Å, hydrogen-bonded; in r²SCAN+rVV10 its class is unchecked against measurements; in RPA its class is unchecked against measurements", "RPA": -0.28, "r²SCAN+rVV10": -0.55, "rev-vdW-DF2": -0.39, "vdW-DF2": -0.34, "RPBE": -0.16}, {"member": "W(110), with half a layer of O in threefold hollows (2×1)", "note": "0.9 per nm²; F bonded to the surface's W at 2.41 Å, hydrogen-bonded; in r²SCAN+rVV10 its class is unchecked against measurements; in RPA its class is unchecked against measurements", "RPA": -0.18, "r²SCAN+rVV10": -0.43, "rev-vdW-DF2": -0.32, "vdW-DF2": -0.31, "RPBE": -0.14}], "agreement": {"margin": 0.05, "all methods": {"on_each_member's_sign": {"agree": 3, "disagree": 0}, "on_each_pair's_order": {"agree": 0, "disagree": 0, "too_close_to_tell": 3}}, "r²SCAN+rVV10 against RPA": {"on_each_member's_sign": {"agree": 3, "disagree": 0}, "on_each_pair's_order": {"agree": 2, "disagree": 0, "too_close_to_tell": 1}, "mean_difference": -0.263, "mean_absolute_difference_as_percent_of_the_mean_size": 112.9, "mean_absolute_difference_in_changes_between_members_as_percent_of_their_mean_size": 20.0}, "rev-vdW-DF2 against RPA": {"on_each_member's_sign": {"agree": 3, "disagree": 0}, "on_each_pair's_order": {"agree": 2, "disagree": 0, "too_close_to_tell": 1}, "mean_difference": -0.137, "mean_absolute_difference_as_percent_of_the_mean_size": 58.6, "mean_absolute_difference_in_changes_between_members_as_percent_of_their_mean_size": 50.0}, "vdW-DF2 against RPA": {"on_each_member's_sign": {"agree": 3, "disagree": 0}, "on_each_pair's_order": {"agree": 0, "disagree": 0, "too_close_to_tell": 3}, "mean_difference": -0.103, "mean_absolute_difference_as_percent_of_the_mean_size": 44.3, "mean_absolute_difference_in_changes_between_members_as_percent_of_their_mean_size": 70.0}, "RPBE against RPA": {"on_each_member's_sign": {"agree": 3, "disagree": 0}, "on_each_pair's_order": {"agree": 0, "disagree": 0, "too_close_to_tell": 3}, "mean_difference": 0.08, "mean_absolute_difference_as_percent_of_the_mean_size": 34.3, "mean_absolute_difference_in_changes_between_members_as_percent_of_their_mean_size": 80.0}}}]}